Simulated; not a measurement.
{"property": "nucleation of a metal on a surface: a small cluster, flat against heaped", "metal": "In", "atoms": 2, "substrate": "monolayer MoTe₂", "series": ["In clusters on monolayer MoTe₂, by the number of atoms", "Clusters of 2 atoms on monolayer MoTe₂, by the metal", "Clusters of 2 In atoms, by the substrate"], "slab": "It's one free-standing layer. Its cell has 48 atoms.", "method": "Plane-wave PAW DFT, with a dipole correction, a 2×2 k-mesh and 0.03 eV of Gaussian smearing, from which the energies are extrapolated to none. r²SCAN+rVV10 (cutoff 450 eV) chose the structures. PBEsol (420 eV) and rev-vdW-DF2 (420 eV) relaxed those again wherever they give a value, with no wider search. Each of these has its own lattice constant. HSE06+D3(BJ) (420 eV) gives single points on r²SCAN+rVV10's structures. In the DFT code each final energy had a search for lower electronic states with collinear spins, which doesn't try every magnetic order. There is no spin–orbit, zero-point or thermal term, and no vibrations were calculated. The free atom is in each method's lowest state, which needn't be the real atom's.", "search": "The learned potentials PET-MAD-S v1.6.0 and PET-OMat-S v1.0.0 (with D3) and a third one relaxed 350 random, grown and altered starts, and any that split or came within 4.3 Å of its periodic image was dropped. r²SCAN+rVV10 at 450 eV on a 1×1 k-mesh shifted off Γ began to relax 7 of their low structures, and went on with 5, of which 2 had the full settings. A potential also chose some of the relaxations' steps, but every structure here ends on DFT's own forces (at most 0.06 eV/Å, or 0.08 in the other relaxed methods). The lone adatom was relaxed from a structure that another search had found.", "definitions": "A cluster is heaped if an atom sits on top of others, or stands over 1.2 Å above one and clearly further from the slab, so an upright one counts. Any other is called flat, and can be tilted, puckered or even three-dimensional. Either may be a saddle. One under which a bond of the slab has parted counts apart, as reacted. Reactions, alloying and defects weren't searched for. But for their difference, the energies are of the lower of flat and heaped, and a positive binding is a gain.", "known_errors": "This method missed our own marks against measurements. In r²SCAN+rVV10, dimers' binding on metals had a median error of 47% (0.09 eV; always guessing the measured median gives 34%), too strong in 6 of 14, with the right sign in 10 of 11 changes over 0.1 eV. Lone atoms' binding, nearly all on metals, had a median error of 26% (0.53 eV; always guessing the measured median gives 15%), too strong in 21 of 26, with the right sign in 48 of 62 changes over 0.1 eV. Whether the flat cluster of six is the lower gave the observed wetting in 50 of 59 pairs, and wrongly said 'wets' in 9 and 'does not wet' in 0, while guessing that metals alone are wetted gets 50. No nitride, silica or passivated face was among these. A search of twice the effort from another seed, on 25 random pairs of this sort, ended over 0.1 eV lower for 8 of 129 structures and as much higher for 1 (by at most 1.2 eV, or 11% of that one's binding against free atoms). It found 6 forms that the first hadn't, and missed 3. With a denser mesh (and a metal one layer thicker) or a wider sheet, the binding per atom of 12 clusters of four against free atoms moved by at most 0.09 eV (2%). Heaped less flat moved by at most 0.11 eV (10% of its mean size), but for one case whose new search missed the lowest heap, by 2.0 eV.", "doubts": ["Some of these results are doubtful; see the notes after them."], "energies_eV": {"binding per atom, against lone adatoms": {"r²SCAN+rVV10": 0.1, "PBEsol": 0.19, "rev-vdW-DF2": 0.17, "HSE06+D3(BJ)": 0.0}, "binding of the last atom, against a lone adatom": {"r²SCAN+rVV10": 0.2, "PBEsol": 0.37, "rev-vdW-DF2": 0.34, "HSE06+D3(BJ)": -0.01}, "binding per atom, against free atoms": {"r²SCAN+rVV10": 1.41, "PBEsol": 1.48, "rev-vdW-DF2": 1.35, "HSE06+D3(BJ)": 1.74}}, "agreement_on_the_sign": {"binding per atom, against lone adatoms": "too close to tell, as a value is within 0.04 eV of zero"}, "forms_not_found": {"heaped": "Of the heaped structures that r²SCAN+rVV10 followed, 1 became flat."}, "structures_in_r²SCAN+rVV10": {"surface_cell_ang": [[14.16, 0.0], [7.08, 12.26]], "flat": {"shape": "a line", "raised_atoms": 0, "distances_between_neighbours_ang": [3.28], "each_atom's_nearest_in_the_slab_ang": ["Te 3.04, Te 3.46", "Te 3.15, Te 3.21"], "heights_over_the_clean_slab's_highest_atom_but_H_ang": [2.59, 2.56], "largest_move_of_a_slab_atom_but_H_ang": 0.18, "bader_charge_e": 0.66, "atoms'_Hirshfeld_moments_muB": [0.4, 0.3], "moment_of_the_cell_muB": 2.0, "highest_filled_and_lowest_empty_level_on_the_mesh_from_the_vacuum_eV": [-3.8, -3.41], "binding_within_the_cluster_lifted_off_and_frozen_eV": 1.35, "binding_of_that_frozen_cluster_to_the_slab_eV": 1.48, "distance_to_its_periodic_image_ang": 10.9, "atoms_from_its_middle_ang": ["In -1.01 -1.29 0.01", "In 1.01 1.29 -0.01"], "nearest_slab_atoms_ang": ["Te -2.02 -0.37 -2.70", "Te 1.53 -0.42 -2.61", "Te -0.28 2.65 -2.62", "Te -0.27 -3.52 -2.53"]}}, "states_in_HSE06+D3(BJ)": {"flat": {"moment_of_the_cell_muB": 2.0, "highest_filled_and_lowest_empty_level_on_the_mesh_from_the_vacuum_eV": [-3.92, -3.18]}, "clean slab": {"band_edges_from_the_vacuum_on_a_3x3_mesh_through_Gamma_eV": [-5.21, -3.7]}}, "lone_adatom": {"binding_against_the_free_atom_eV": {"r²SCAN+rVV10": 1.31, "PBEsol": 1.29, "rev-vdW-DF2": 1.18, "HSE06+D3(BJ)": 1.75}, "in_r²SCAN+rVV10": {"each_atom's_nearest_in_the_slab_ang": ["Te 3.12, Te 3.13, Te 3.21"], "heights_over_the_clean_slab's_highest_atom_but_H_ang": [2.33], "largest_move_of_a_slab_atom_but_H_ang": 0.19, "bader_charge_e": 0.54, "atoms'_Hirshfeld_moments_muB": [0.0], "moment_of_the_cell_muB": 1.0, "highest_filled_and_lowest_empty_level_on_the_mesh_from_the_vacuum_eV": [-3.82, -3.43]}}, "free_atom's_unpaired_electrons": {"r²SCAN+rVV10": 1.0, "PBEsol": 1.0, "rev-vdW-DF2": 1.0, "HSE06+D3(BJ)": 1.0}, "clean_slab_in_r²SCAN+rVV10": {"band_edges_from_the_vacuum_on_a_3x3_mesh_through_Gamma_eV": [-5.07, -3.9]}, "notes_on_the_results": {"doubts": ["The program questioned the state or energy of the lone adatom in HSE06+D3(BJ) (dispersion_reference_change) and the flat cluster in HSE06+D3(BJ) (dispersion_reference_change)."]}, "run_times": ["relaxations with a learned potential, and not DFT, 5 runs (49 to 50 atoms): 1 to 8 s each on one shared H100.", "search for a cluster's structures on the learned potential PET-MAD-S v1.6.0, 2 runs (49 to 50 atoms): 76 to 141 s each on 8 vCPUs (AMD EPYC).", "search for a cluster's structures on the learned potential PET-OMat-S v1.0.0, 2 runs (49 to 50 atoms): 67 to 135 s each on 8 vCPUs (AMD EPYC, Intel Xeon).", "r²SCAN+rVV10 points of a first look at a cluster, in the DFT code, 4 runs (49 to 50 atoms): 12 to 14 s each on one H100.", "r²SCAN+rVV10 points of a first look at a cluster (first steps chosen on PET-MAD-S v1.6.0, corrected to them), in the DFT code, 6 runs (49 to 50 atoms): 17 to 29 s each on one H100.", "r²SCAN+rVV10 points of a first look at a cluster (first steps chosen on PET-OMat-S v1.0.0, corrected to them), in the DFT code, 2 runs (49 to 50 atoms): 17 to 20 s each on one H100.", "r²SCAN+rVV10 points that relax a cluster (first steps chosen on PET-MAD-S v1.6.0, corrected to them), in the DFT code, 3 runs (50 atoms): 21 to 41 s each on one H100.", "r²SCAN+rVV10 points that relax a cluster (first steps chosen on PET-OMat-S v1.0.0, corrected to them), in the DFT code (50 atoms): 28 s on one H100.", "r²SCAN+rVV10 points that relax a cluster, in the DFT code, 3 runs (49 to 50 atoms): 9 to 29 s each on one H100.", "r²SCAN+rVV10 points that relax a cluster, with the search for lower states (first steps chosen on PET-OMat-S v1.0.0, corrected to them), in the DFT code (50 atoms): 39 s on one H100.", "r²SCAN+rVV10 points that relax a cluster, with the search for lower states (first steps chosen on PET-MAD-S v1.6.0, corrected to them), in the DFT code (50 atoms): 44 s on one H100.", "PBEsol points that relax a cluster, with the search for lower states (first steps chosen on PET-OMat-S v1.0.0, corrected to them), in the DFT code (50 atoms): 28 s on one H100.", "rev-vdW-DF2 points that relax a cluster, with the search for lower states (first steps chosen on PET-OMat-S v1.0.0, corrected to them), in the DFT code (50 atoms): 30 s on one H100.", "HSE06+D3(BJ) single point of a cluster on its slab, with the search for lower states, in the DFT code, 3 runs (49 to 50 atoms): 75 to 163 s each on one H100.", "r²SCAN+rVV10 single points of a cluster lifted off its slab, with the search for lower states, in the DFT code (2 atoms): 12 s on one H100.", "r²SCAN+rVV10 scan of a sheet's lattice constant in the DFT code (3 atoms): 17 s on 8 vCPUs (AMD EPYC).", "r²SCAN+rVV10 relaxation of a clean slab (48 atoms): 267 s on 16 vCPUs (AMD EPYC).", "test of whether clusters break a slab's bonds, on the learned potential PET-MAD-S v1.6.0 (52 atoms): 40 s on 4 vCPUs (Intel Xeon).", "test of whether clusters break a slab's bonds, on the learned potential PET-OMat-S v1.0.0 (52 atoms): 56 s on 4 vCPUs (Intel Xeon).", "drawing of a cluster's random starts, 14 runs (49 to 54 atoms): 3 to 4 s each on 4 vCPUs (AMD EPYC, Intel Xeon).", "r²SCAN+rVV10 points that relax a cluster, with the search for lower states, in the DFT code, 2 runs (49 atoms): 24 to 25 s each on one H100.", "PBEsol scan of a sheet's lattice constant in the DFT code (3 atoms): 17 s on 8 vCPUs (AMD EPYC).", "PBEsol relaxation of a clean slab, 2 runs (48 atoms): 13 to 83 s each on 16 vCPUs (AMD EPYC).", "PBEsol points that relax a cluster, with the search for lower states, in the DFT code, 2 runs (49 atoms): 18 to 44 s each on one H100.", "rev-vdW-DF2 scan of a sheet's lattice constant in the DFT code (3 atoms): 22 s on 8 vCPUs (AMD EPYC).", "rev-vdW-DF2 relaxation of a clean slab, 2 runs (48 atoms): 18 to 296 s each on 16 vCPUs (AMD EPYC, Intel Xeon).", "rev-vdW-DF2 points that relax a cluster, with the search for lower states, in the DFT code, 2 runs (49 atoms): 20 to 26 s each on one H100.", "r²SCAN+rVV10 single point of a clean slab, with the search for lower states, in the DFT code (48 atoms): 233 s on 16 vCPUs (AMD EPYC).", "r²SCAN+rVV10 states of a free atom in the DFT code (1 atoms): 169 s on 8 vCPUs (AMD EPYC).", "r²SCAN+rVV10 single point of a clean slab, for its band edges, in the DFT code (48 atoms): 7 s on one H200.", "PBEsol single point of a clean slab, with the search for lower states, in the DFT code (48 atoms): 52 s on 16 vCPUs (AMD EPYC).", "PBEsol states of a free atom in the DFT code (1 atoms): 49 s on 8 vCPUs (AMD EPYC).", "rev-vdW-DF2 single point of a clean slab, with the search for lower states, in the DFT code (48 atoms): 66 s on 16 vCPUs (AMD EPYC).", "rev-vdW-DF2 states of a free atom in the DFT code (1 atoms): 131 s on 8 vCPUs (AMD EPYC).", "HSE06+D3(BJ) single point of a clean slab, with the search for lower states, in the DFT code (48 atoms): 43 s on one H200.", "HSE06+D3(BJ) states of a free atom in the DFT code (1 atoms): 73 s on 8 vCPUs (AMD EPYC).", "HSE06+D3(BJ) single point of a clean slab, for its band edges, in the DFT code (48 atoms): 14 s on one H200."]}